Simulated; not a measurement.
{"series": "Wet etching by HO₂⁻, as an oxidant, with 3 further water molecules: Ge–H, with OH or GeH₃ on the centre", "what_changes": "the number of GeH₃ groups on the centre", "about": "These values are gathered from the members' own records, and the series may have further members that aren't given here. A pair of members is compared in the methods that have both. The methods disagree on it if two put it in opposite orders, each by more than any stated margin, and it's otherwise too close to tell if one is within that margin. Signs are counted likewise. A percentage is null where the mean size is within the margin. Agreement between methods doesn't show that they're right.", "quantities": [{"quantity": "the free-energy barrier at 25 °C, in kJ/mol, as the largest rise from the separate reactants, their complex or an intermediate", "methods_and_checks": ["Each cluster is a free molecule, whose name gives the bond that breaks after a dash, or as atoms 1 and 2 of its SMILES, and one step's rate isn't a film's etch rate. The functionals' values are def2-TZVPD single points by PySCF 2.15.1, in SMD water unless another continuum is named, on B3LYP-D4's structures, which a learned potential proposed, and with B3LYP-D4's vibrations. Any CCSD(T) is Psi4 1.11's DLPNO, with MP2's correction to the basis limit and ωB97M-V's solvation. The separate reactants are the cluster alone, and the etchant with its waters, each at 1 mol/L but for water, which is pure. Every method's barrier is along the path whose top is the lowest found by ωB97M-V, though it may start from a minimum beside that path, and every method's highest free energy is on that same path, which needn't be the lowest by the other methods. These calculations missed their check against measurements. ωB97M-V's barriers are 13 kJ/mol (17%) off on average for molecules in water, and order 49 of 53 clearly different pairs rightly, but its differences are about as far off as the measured ones are large. Against films' etch rates it's 27 kJ/mol (30%) off for Si, Ge and their compounds, and 44 (54%) too low for metals' oxides. It orders only 24 of 35 clear pairs of films rightly, and wrongly makes nitride faster than silica in dilute HF, and Ge slower than Si in H₂O₂.", "In our oxidations by peroxides, ωB97M-V is on average 14 kJ/mol (about 12% of the barrier) above CCSD(T) at 100 highest saddles whose O–O is over 1.7 Å, by up to 49, but on average level with it at 292 shorter ones. So a barrier with a long O–O is probably too high, and its choice between two mechanisms with unlike O–O lengths is unreliable.", "The products' complex is the lowest oxidised form that was found, which may lie further steps beyond the last saddle."], "members": [{"member": "Ge(OH)₃–H", "note": "Oxidation in several steps.", "ωB97M-V": 106.7, "PBE0-D3(BJ)": 91.7, "r²SCAN-D4": 54.6, "LC-ωPBE-D3(BJ)": 136.7, "CCSD(T)": 102.9, "ωB97M-V in C-PCM": 95.9}, {"member": "Ge(GeH₃)(OH)₂–H", "note": "Oxidation in several steps.", "ωB97M-V": 119.8, "PBE0-D3(BJ)": 104.2, "r²SCAN-D4": 70.5, "LC-ωPBE-D3(BJ)": 147.1, "ωB97M-V in C-PCM": 107.4}, {"member": "Ge(GeH₃)₂(OH)–H", "note": "Oxidation in one step. Its record lists a doubt.", "ωB97M-V": 129.7, "PBE0-D3(BJ)": 113.4, "r²SCAN-D4": 82.2, "LC-ωPBE-D3(BJ)": 156.6, "ωB97M-V in C-PCM": 121.9}, {"member": "Ge(GeH₃)₃–H", "note": "Oxidation in one step.", "ωB97M-V": 141.0, "PBE0-D3(BJ)": 116.1, "r²SCAN-D4": 80.6, "LC-ωPBE-D3(BJ)": 166.3, "ωB97M-V in C-PCM": 148.2}], "agreement": {"margin": 4.0, "all methods": {"on_each_member's_sign": {"agree": 4, "disagree": 0}, "on_each_pair's_order": {"agree": 5, "disagree": 0, "too_close_to_tell": 1}}, "PBE0-D3(BJ) against ωB97M-V": {"on_each_member's_sign": {"agree": 4, "disagree": 0}, "on_each_pair's_order": {"agree": 5, "disagree": 0, "too_close_to_tell": 1}, "mean_difference": -17.9, "mean_absolute_difference_as_percent_of_the_mean_size": 14.4, "mean_absolute_difference_in_changes_between_members_as_percent_of_their_mean_size": 27.0}, "r²SCAN-D4 against ωB97M-V": {"on_each_member's_sign": {"agree": 4, "disagree": 0}, "on_each_pair's_order": {"agree": 5, "disagree": 0, "too_close_to_tell": 1}, "mean_difference": -52.3, "mean_absolute_difference_as_percent_of_the_mean_size": 42.1, "mean_absolute_difference_in_changes_between_members_as_percent_of_their_mean_size": 36.8}, "LC-ωPBE-D3(BJ) against ωB97M-V": {"on_each_member's_sign": {"agree": 4, "disagree": 0}, "on_each_pair's_order": {"agree": 6, "disagree": 0}, "mean_difference": 27.4, "mean_absolute_difference_as_percent_of_the_mean_size": 22.0, "mean_absolute_difference_in_changes_between_members_as_percent_of_their_mean_size": 12.9}, "ωB97M-V in C-PCM against ωB97M-V": {"on_each_member's_sign": {"agree": 4, "disagree": 0}, "on_each_pair's_order": {"agree": 6, "disagree": 0}, "mean_difference": -5.95, "mean_absolute_difference_as_percent_of_the_mean_size": 7.7, "mean_absolute_difference_in_changes_between_members_as_percent_of_their_mean_size": 54.8}}}, {"quantity": "the path's highest free energy above the separate reactants at 25 °C, in kJ/mol", "methods_and_checks": ["Each cluster is a free molecule, whose name gives the bond that breaks after a dash, or as atoms 1 and 2 of its SMILES, and one step's rate isn't a film's etch rate. The functionals' values are def2-TZVPD single points by PySCF 2.15.1, in SMD water unless another continuum is named, on B3LYP-D4's structures, which a learned potential proposed, and with B3LYP-D4's vibrations. Any CCSD(T) is Psi4 1.11's DLPNO, with MP2's correction to the basis limit and ωB97M-V's solvation. The separate reactants are the cluster alone, and the etchant with its waters, each at 1 mol/L but for water, which is pure. Every method's barrier is along the path whose top is the lowest found by ωB97M-V, though it may start from a minimum beside that path, and every method's highest free energy is on that same path, which needn't be the lowest by the other methods. These calculations missed their check against measurements. ωB97M-V's barriers are 13 kJ/mol (17%) off on average for molecules in water, and order 49 of 53 clearly different pairs rightly, but its differences are about as far off as the measured ones are large. Against films' etch rates it's 27 kJ/mol (30%) off for Si, Ge and their compounds, and 44 (54%) too low for metals' oxides. It orders only 24 of 35 clear pairs of films rightly, and wrongly makes nitride faster than silica in dilute HF, and Ge slower than Si in H₂O₂.", "In our oxidations by peroxides, ωB97M-V is on average 14 kJ/mol (about 12% of the barrier) above CCSD(T) at 100 highest saddles whose O–O is over 1.7 Å, by up to 49, but on average level with it at 292 shorter ones. So a barrier with a long O–O is probably too high, and its choice between two mechanisms with unlike O–O lengths is unreliable.", "The products' complex is the lowest oxidised form that was found, which may lie further steps beyond the last saddle."], "members": [{"member": "Ge(OH)₃–H", "ωB97M-V": 106.7, "PBE0-D3(BJ)": 91.7, "r²SCAN-D4": 54.6, "LC-ωPBE-D3(BJ)": 136.7, "CCSD(T)": 102.9, "ωB97M-V in C-PCM": 92.7}, {"member": "Ge(GeH₃)(OH)₂–H", "ωB97M-V": 119.8, "PBE0-D3(BJ)": 104.2, "r²SCAN-D4": 70.5, "LC-ωPBE-D3(BJ)": 147.1, "ωB97M-V in C-PCM": 107.4}, {"member": "Ge(GeH₃)₂(OH)–H", "ωB97M-V": 129.7, "PBE0-D3(BJ)": 113.4, "r²SCAN-D4": 82.2, "LC-ωPBE-D3(BJ)": 156.6, "ωB97M-V in C-PCM": 121.9}, {"member": "Ge(GeH₃)₃–H", "ωB97M-V": 141.0, "PBE0-D3(BJ)": 116.1, "r²SCAN-D4": 80.6, "LC-ωPBE-D3(BJ)": 166.3, "ωB97M-V in C-PCM": 148.2}], "agreement": {"margin": 4.0, "all methods": {"on_each_member's_sign": {"agree": 4, "disagree": 0}, "on_each_pair's_order": {"agree": 5, "disagree": 0, "too_close_to_tell": 1}}, "PBE0-D3(BJ) against ωB97M-V": {"on_each_member's_sign": {"agree": 4, "disagree": 0}, "on_each_pair's_order": {"agree": 5, "disagree": 0, "too_close_to_tell": 1}, "mean_difference": -17.9, "mean_absolute_difference_as_percent_of_the_mean_size": 14.4, "mean_absolute_difference_in_changes_between_members_as_percent_of_their_mean_size": 27.0}, "r²SCAN-D4 against ωB97M-V": {"on_each_member's_sign": {"agree": 4, "disagree": 0}, "on_each_pair's_order": {"agree": 5, "disagree": 0, "too_close_to_tell": 1}, "mean_difference": -52.3, "mean_absolute_difference_as_percent_of_the_mean_size": 42.1, "mean_absolute_difference_in_changes_between_members_as_percent_of_their_mean_size": 36.8}, "LC-ωPBE-D3(BJ) against ωB97M-V": {"on_each_member's_sign": {"agree": 4, "disagree": 0}, "on_each_pair's_order": {"agree": 6, "disagree": 0}, "mean_difference": 27.4, "mean_absolute_difference_as_percent_of_the_mean_size": 22.0, "mean_absolute_difference_in_changes_between_members_as_percent_of_their_mean_size": 12.9}, "ωB97M-V in C-PCM against ωB97M-V": {"on_each_member's_sign": {"agree": 4, "disagree": 0}, "on_each_pair's_order": {"agree": 6, "disagree": 0}, "mean_difference": -6.75, "mean_absolute_difference_as_percent_of_the_mean_size": 8.3, "mean_absolute_difference_in_changes_between_members_as_percent_of_their_mean_size": 60.5}}}]}